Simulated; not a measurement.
{"series": "Single impacts of Ar at 25 eV on bare MgO(100), along the normal", "what_changes": "the aim", "about": "These values are gathered from the members' own records, and the series may have further members that aren't given here. A pair of members is compared in the methods that have both. The methods disagree on it if two put it in opposite orders, each by more than any stated margin, and it's otherwise too close to tell if one is within that margin. Signs are counted likewise. A percentage is null where the mean size is within the margin. Agreement between methods doesn't show that they're right.", "quantities": [{"quantity": "the share of its energy that the projectile takes away, in %", "methods_and_checks": ["Each value is from one trajectory of a neutral atom into a slab at rest, by Born–Oppenheimer dynamics in VASP in the functional that is named. It hasn't been checked against measurements. The periodic cells are small, which can change what leaves and the damage. Such cells were tested against much larger ones with Ar, on a learned potential. Where either cell lost an atom off its top, both lost as many in about 70%. The counts of broken bonds differed by 28% of their mean. Bonds are judged by distance."], "members": [{"member": "a point 0.1 Å from the highest Mg atom", "note": "In r²SCAN: The Ar is reflected, and keeps 3.67 eV (14.7% of its energy). Nothing else leaves within 217 fs. No bond is left broken or new. Its own record lists a doubt.", "r²SCAN": 14.7}, {"member": "a point 0.1 Å from the highest atom, which is O", "note": "In r²SCAN: The Ar is reflected, and keeps 3.58 eV (14.3% of its energy). Nothing else leaves within 218 fs. No bond is left broken or new. Its own record lists a doubt.", "r²SCAN": 14.3}, {"member": "a point 0.1 Å from the middle of the widest gap between the top atoms", "note": "In r²SCAN: The Ar is reflected, and keeps 10.43 eV (41.7% of its energy). Nothing else leaves within 236 fs. No bond is left broken or new. Its own record lists a doubt.", "r²SCAN": 41.7}, {"member": "point 1 of an evenly scattered sequence", "note": "In r²SCAN: The Ar is reflected, and keeps 6.93 eV (27.7% of its energy). Nothing else leaves within 249 fs. No bond is left broken or new. Its own record lists a doubt.", "r²SCAN": 27.7}, {"member": "point 2 of an evenly scattered sequence", "note": "In r²SCAN: The Ar is reflected, and keeps 6.24 eV (25.0% of its energy). Nothing else leaves within 233 fs. No bond is left broken or new. Its own record lists a doubt.", "r²SCAN": 25.0}]}, {"quantity": "the projectile's greatest depth beneath the host's highest atom, in Å", "methods_and_checks": ["Each value is from one trajectory of a neutral atom into a slab at rest, by Born–Oppenheimer dynamics in VASP in the functional that is named. It hasn't been checked against measurements."], "members": [{"member": "a point 0.1 Å from the highest Mg atom", "note": "Its own record lists a doubt.", "r²SCAN": -0.96}, {"member": "a point 0.1 Å from the highest atom, which is O", "note": "Its own record lists a doubt.", "r²SCAN": -0.67}, {"member": "a point 0.1 Å from the middle of the widest gap between the top atoms", "note": "Its own record lists a doubt.", "r²SCAN": 0.04}, {"member": "point 1 of an evenly scattered sequence", "note": "Its own record lists a doubt.", "r²SCAN": -0.25}, {"member": "point 2 of an evenly scattered sequence", "note": "Its own record lists a doubt.", "r²SCAN": -0.29}]}, {"quantity": "the greatest kinetic energy of any of the slab's atoms, in eV", "methods_and_checks": ["Each value is from one trajectory of a neutral atom into a slab at rest, by Born–Oppenheimer dynamics in VASP in the functional that is named. It hasn't been checked against measurements."], "members": [{"member": "a point 0.1 Å from the highest Mg atom", "note": "Its own record lists a doubt.", "r²SCAN": 13.0}, {"member": "a point 0.1 Å from the highest atom, which is O", "note": "Its own record lists a doubt.", "r²SCAN": 9.2}, {"member": "a point 0.1 Å from the middle of the widest gap between the top atoms", "note": "Its own record lists a doubt.", "r²SCAN": 3.24}, {"member": "point 1 of an evenly scattered sequence", "note": "Its own record lists a doubt.", "r²SCAN": 6.32}, {"member": "point 2 of an evenly scattered sequence", "note": "Its own record lists a doubt.", "r²SCAN": 6.14}]}, {"quantity": "the potential energy at the step with the greatest force on the projectile, in eV", "methods_and_checks": ["Single points in VASP on structures from one r²SCAN trajectory for each member, counted from the slab at rest and the projectile far away. All the methods share those structures, and what an impact leaves is partly chance, so their agreement doesn't make a jump between members a trend. No such energy has been checked against a measurement."], "members": [{"member": "a point 0.1 Å from the highest Mg atom", "note": "Its own record lists a doubt.", "r²SCAN": 11.26, "r²SCAN+rVV10": 11.1, "PBEsol": 10.79, "RPBE": 11.89, "HSE06": 11.21}, {"member": "a point 0.1 Å from the highest atom, which is O", "note": "Its own record lists a doubt.", "r²SCAN": 9.18, "r²SCAN+rVV10": 9.02, "PBEsol": 8.69, "RPBE": 9.63}, {"member": "a point 0.1 Å from the middle of the widest gap between the top atoms", "note": "Its own record lists a doubt.", "r²SCAN": 11.63, "r²SCAN+rVV10": 11.45, "PBEsol": 10.99, "RPBE": 12.37}, {"member": "point 1 of an evenly scattered sequence", "note": "Its own record lists a doubt.", "r²SCAN": 11.45, "r²SCAN+rVV10": 11.28, "PBEsol": 10.84, "RPBE": 12.13}, {"member": "point 2 of an evenly scattered sequence", "note": "Its own record lists a doubt.", "r²SCAN": 9.47, "r²SCAN+rVV10": 9.3, "PBEsol": 8.97, "RPBE": 10.05}], "agreement": {"margin": 0.2, "all methods": {"on_each_member's_sign": {"agree": 5, "disagree": 0}, "on_each_pair's_order": {"agree": 7, "disagree": 0, "too_close_to_tell": 3}}, "r²SCAN+rVV10 against r²SCAN": {"on_each_member's_sign": {"agree": 5, "disagree": 0}, "on_each_pair's_order": {"agree": 8, "disagree": 0, "too_close_to_tell": 2}, "mean_difference": -0.168, "mean_absolute_difference_as_percent_of_the_mean_size": 1.6, "mean_absolute_difference_in_changes_between_members_as_percent_of_their_mean_size": 0.7}, "PBEsol against r²SCAN": {"on_each_member's_sign": {"agree": 5, "disagree": 0}, "on_each_pair's_order": {"agree": 7, "disagree": 0, "too_close_to_tell": 3}, "mean_difference": -0.542, "mean_absolute_difference_as_percent_of_the_mean_size": 5.1, "mean_absolute_difference_in_changes_between_members_as_percent_of_their_mean_size": 6.7}, "RPBE against r²SCAN": {"on_each_member's_sign": {"agree": 5, "disagree": 0}, "on_each_pair's_order": {"agree": 8, "disagree": 0, "too_close_to_tell": 2}, "mean_difference": 0.616, "mean_absolute_difference_as_percent_of_the_mean_size": 5.8, "mean_absolute_difference_in_changes_between_members_as_percent_of_their_mean_size": 9.9}}}]}